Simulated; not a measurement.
{"reaction": "Ir(acac)3 + BH3 → IrH(acac)2 + BH2OC(CH3)(CHC(CH3)(O))", "what": "Exchange of ligands in the gas: acac on Ir changes places with H on the B of BH3.", "abbreviations": {"acac": "acetylacetonate, C5H7O2"}, "about": "One reaction of two uncharged molecules in the gas. The first is a precursor for atomic layer or chemical vapour deposition, a fragment of one or the product of its earlier exchanges, and the other a co-reactant, etchant, by-product or radical that it may meet. Such reactions run where doses overlap, and are only analogues of those on a surface. The reaction was listed by rule, so the same pair may react faster in another way, and its molecules may never have been made. Each is taken as a monomer, though some, such as BH3 and many of Al's, dimerise. Formulas show which atoms are joined, and no multiple bonds.", "method": {"program": "PySCF 2.15.1, in Gaussian basis sets with density fitting. Elements beyond Kr have scalar-relativistic core potentials, and lighter ones no relativity.", "search": "The learned potential OrbMol-v2 searched each molecule's shapes, conformers and spins. It sought the path from random guesses with the bonds half made, and by drawing the free molecules together, and followed each saddle down on both sides. Isomers of one complex are taken to interconvert freely.", "structures": "The lowest few forms of each molecule and the lowest path's saddles were relaxed in ωB97X-D3(BJ), in def2-TZVP with def2-SVP on C and H. So were that path's intermediates, and the reactants' complex and the deepest one where the potential binds them by over 34 kJ/mol, in one whole spin. That functional also gave the harmonic vibrations (by finite differences), the dipoles, the Mayer bond orders and the Hirshfeld charges, whose free atoms are spherical, spin-restricted Hartree–Fock ones.", "energies": "Single points on those structures in def2-TZVPD, with no counterpoise correction. ωB97M-V is the main method, and each molecule has the spin that is lowest in it. Open shells are unrestricted, and so is a singlet saddle, pair's complex or molecule with a partly filled d shell, where ωB97X-D3(BJ) finds that lower. Those states were tested for stability only in that functional, from which the others start. The d⁰ molecules of Cr, Ru and Os were tested too, unless a doubt says otherwise, but are taken as open shells only where all four functionals prefer that by 8 kJ/mol or more, since exact exchange favours it. Other singlet molecules are restricted and untested. r²SCAN has no exact exchange, and usually puts barriers too low. Spin–orbit coupling is left out, but for the levels of free O, OH and halogen atoms, which are from separate first-order PBE0 runs in our DFT code.", "thermal_terms": "Ideal gases at 1 bar, of rigid rotors with unscaled harmonic vibrations, each in one conformer. The entropy of modes under about 100 cm⁻¹ is damped by Grimme's formula. All the methods share these terms.", "rates": "Transition-state theory from the free reactants over each saddle, with Eckart's tunnelling. That is in series with their meeting, as hard spheres 5 Å across, and with the products' parting, by detailed balance with such a meeting (or for a single product, with its falling apart at kT/h). They're forward rates, in the limit of high pressure, with any complex in a steady state. An error of 10 kJ/mol changes one eightfold at 300 °C. The shared entropies' error can be tenfold too, and isn't in the spread."}, "known_errors": ["Against measurements on small molecules, ωB97M-V missed three of our five marks. Its reaction enthalpies are off by 7 kJ/mol on average (8%) in 27 cases with no transition metal, which passed, and by 20 (24%) in 14 with one, which missed. Its 16 rates of abstraction are off threefold on average, which passed. Its 12 other rates are off twentyfold, and their changes between like cases by 106%, which missed. The worst are its only two of transition metals: Ti(NMe2)4 with NH3 is ten million times too slow, for no known reason, and Fe(CO)4 with H2, which changes spin, 20,000 times too fast. Its 20 activation energies are off by 7 kJ/mol (42%), which missed. In that order CCSD(T), which lacks that Ti case, is off by 6%, 16%, elevenfold, eightfold and 21%. Four more cases have no calculated rate. Nearly all the rates are of silanes and germanes, and none is of Mo, W, Ru, Rh or Ir, nor of an exchange between centres, a silylation, an addition to an oxo or a transfer of O.", "In 47 random cases with a rate, most of them small, a separate search from other random starts gave one over ten times higher in 1 (2%), by 300,000 times, and over ten times lower in 2.", "DFT refines only the potential's lowest saddle for a stage, unless that fails. "], "molecules": {"Ir(acac)3": {"spin": "singlet", "reacting_bonds": ["Ir–O 2.01 Å, order 0.56; summed over that group's 2 donor atoms, 1.12"], "charges_e": ["Ir +0.36"], "dipole_D": 0.0, "symmetry_number": 6}, "BH3": {"spin": "singlet", "reacting_bonds": ["B–H 1.20 Å, order 0.98"], "charges_e": ["B +0.18"], "dipole_D": 0.0, "symmetry_number": 6}, "IrH(acac)2": {"spin": "singlet", "reacting_bonds": ["Ir–H 1.53 Å, order 1.00"], "charges_e": ["Ir +0.27"], "dipole_D": 0.65, "symmetry_number": 2}, "BH2OC(CH3)(CHC(CH3)(O))": {"spin": "singlet", "reacting_bonds": ["B–O 1.53 Å, order 0.79; summed over that group's 2 donor atoms, 1.58"], "charges_e": ["B +0.06"], "dipole_D": 5.1, "symmetry_number": 1}}, "reaction_enthalpy_at_298_K_kJ_mol": {"ωB97M-V": -97.7, "PW6B95-D3(BJ)": -111.8, "PBE0-D3(BJ)": -110.5, "r²SCAN-D4": -93.9, "range": "17.9 kJ/mol, 17% of their mean size", "signs": "agree"}, "of_which_zero_point_kJ_mol": 11.6, "reaction_entropy_at_298_K_J_mol_K": 47.2, "ωB97M-V_reaction_free_energy_at_1_bar_kJ_mol": {"100 °C": -116.2, "200 °C": -122.1, "300 °C": -128.0, "400 °C": -134.1}, "paths": [{"whole_spin": "singlet", "tries": 264, "path": "The lowest found. A lower one may exist.", "stages": [{"saddle_between": "the reactants' complex and an intermediate with both the old and the new bonds, by descents on the potential, whose saddle is like this one", "imaginary_mode_cm-1": "320i", "enthalpy_over_the_free_reactants_at_298_K_kJ_mol": {"ωB97M-V": 17.7, "PW6B95-D3(BJ)": 11.1, "PBE0-D3(BJ)": 14.9, "r²SCAN-D4": 14.4, "range": "6.6 kJ/mol, 45% of their mean size", "signs": "agree"}, "of_which_zero_point_kJ_mol": 12.6, "entropy_at_298_K_J_mol_K": -148.7, "parting": ["Ir–O 2.06 Å, order 0.50; summed over that group's 2 donor atoms, 0.55", "B–H 1.23 Å, order 0.83"], "forming": ["Ir–H 2.28 Å, order 0.14", "B–O 1.56 Å, order 0.65"], "charge_on_the_first_reactants_atoms_e": 0.36, "structure_Å": "Ir 0.00 0.00 0.00; C 2.53 3.70 1.10; H 2.63 4.70 0.67; H 1.88 3.74 1.98; H 3.51 3.32 1.44; C 1.93 2.74 0.11; O 1.98 1.48 0.38; C 1.35 3.15 -1.08; H 1.43 4.20 -1.37; C 0.66 2.28 -1.95; C 0.24 2.78 -3.31; H 0.62 2.09 -4.08; H -0.86 2.77 -3.38; H 0.61 3.80 -3.51; O 0.32 1.08 -1.72; C -1.36 -1.97 3.53; H -2.03 -1.65 4.34; H -1.79 -2.85 3.02; H -0.39 -2.26 3.95; C -1.13 -0.87 2.52; O -0.50 -1.25 1.48; C -1.60 0.43 2.78; H -2.12 0.57 3.73; C -1.46 1.56 1.96; C -1.99 2.89 2.43; H -2.58 2.80 3.35; H -1.14 3.56 2.62; H -2.60 3.34 1.64; O -0.90 1.60 0.82; C -3.30 -1.57 -2.10; H -3.43 -2.45 -2.75; H -3.57 -0.66 -2.66; H -3.98 -1.64 -1.24; C -1.88 -1.43 -1.60; O -1.73 -0.43 -0.81; C -0.91 -2.34 -2.01; H -1.23 -3.13 -2.69; C 0.45 -2.35 -1.63; C 1.37 -3.41 -2.17; H 2.21 -2.93 -2.69; H 1.80 -3.98 -1.32; H 0.86 -4.10 -2.85; O 1.01 -1.52 -0.85; B 2.18 0.81 1.77; H 1.59 1.45 2.62; H 3.37 0.66 2.00; H 1.65 -0.28 1.55"}, {"saddle_between": "an intermediate with both the old and the new bonds and the products' complex, by descents on the potential, whose saddle is like this one", "imaginary_mode_cm-1": "108i", "enthalpy_over_the_free_reactants_at_298_K_kJ_mol": {"ωB97M-V": -39.6, "PW6B95-D3(BJ)": -43.5, "PBE0-D3(BJ)": -43.4, "r²SCAN-D4": -39.5, "range": "4.0 kJ/mol, 10% of their mean size", "signs": "agree"}, "of_which_zero_point_kJ_mol": 11.7, "entropy_at_298_K_J_mol_K": -146.0, "parting": ["Ir–O 2.05 Å, order 0.41", "B–H 1.88 Å, order 0.18"], "forming": ["Ir–H 1.60 Å, order 0.79", "B–O 1.40 Å, order 1.10"], "charge_on_the_first_reactants_atoms_e": 0.07, "structure_Å": "Ir 0.00 0.00 0.00; C -2.65 -0.17 2.38; H -3.22 -1.03 2.01; H -1.64 -0.50 2.66; H -3.18 0.25 3.24; C -2.57 0.86 1.29; O -1.51 1.17 0.74; C -3.78 1.53 0.83; H -4.65 1.57 1.48; C -3.89 2.02 -0.44; C -5.12 2.72 -0.92; H -4.84 3.72 -1.29; H -5.55 2.16 -1.77; H -5.88 2.82 -0.13; O -2.94 1.95 -1.39; C 2.66 -2.82 -1.75; H 2.59 -3.90 -1.93; H 3.53 -2.62 -1.10; H 2.84 -2.30 -2.71; C 1.42 -2.26 -1.11; O 1.49 -1.02 -0.86; C 0.33 -3.11 -0.86; H 0.44 -4.15 -1.15; C -0.89 -2.76 -0.25; C -1.95 -3.82 -0.03; H -1.64 -4.80 -0.41; H -2.87 -3.51 -0.54; H -2.17 -3.89 1.05; O -1.22 -1.60 0.17; C 2.86 3.17 0.35; H 3.35 3.02 -0.62; H 3.61 3.43 1.11; H 2.16 4.01 0.23; C 2.07 1.93 0.70; O 1.17 1.64 -0.14; C 2.40 1.24 1.89; H 3.21 1.65 2.48; C 1.78 0.08 2.40; C 2.29 -0.49 3.71; H 3.10 0.10 4.14; H 2.64 -1.52 3.53; H 1.45 -0.55 4.42; O 0.82 -0.56 1.88; B -2.38 0.77 -1.92; H -2.83 -0.27 -1.54; H -1.83 0.93 -2.97; H -0.61 0.38 -1.43"}], "lowest_complexes_found": [{"what": "the products' complex", "enthalpy_over_the_free_reactants_at_298_K_kJ_mol": {"ωB97M-V": -143.3, "PW6B95-D3(BJ)": -152.4, "PBE0-D3(BJ)": -152.8, "r²SCAN-D4": -135.0, "range": "17.8 kJ/mol, 12% of their mean size", "signs": "agree"}, "entropy_at_298_K_J_mol_K": -137.6, "parting": ["Ir–O 4.40 Å, order 0.00", "B–H 4.26 Å, order 0.00"], "forming": ["Ir–H 1.52 Å, order 1.01", "B–O 1.53 Å, order 0.79; summed over that group's 2 donor atoms, 1.57"], "charge_on_the_first_reactants_atoms_e": 0.16}, {"what": "an intermediate with both the old and the new bonds", "enthalpy_over_the_free_reactants_at_298_K_kJ_mol": {"ωB97M-V": -84.7, "PW6B95-D3(BJ)": -92.4, "PBE0-D3(BJ)": -98.7, "r²SCAN-D4": -93.6, "range": "14.0 kJ/mol, 15% of their mean size", "signs": "agree"}, "entropy_at_298_K_J_mol_K": -142.0, "parting": ["Ir–O 2.03 Å, order 0.49", "B–H 1.34 Å, order 0.53"], "forming": ["Ir–H 1.65 Å, order 0.45", "B–O 1.49 Å, order 0.86"], "other_bonds_between_the_two": ["Ir–B 2.52 Å, order 0.22"], "charge_on_the_first_reactants_atoms_e": 0.18}, {"what": "the reactants' complex", "enthalpy_over_the_free_reactants_at_298_K_kJ_mol": {"ωB97M-V": -62.3, "PW6B95-D3(BJ)": -64.3, "PBE0-D3(BJ)": -62.1, "r²SCAN-D4": -60.5, "range": "3.8 kJ/mol, 6% of their mean size", "signs": "agree"}, "entropy_at_298_K_J_mol_K": -146.1, "parting": ["Ir–O 2.03 Å, order 0.53; summed over that group's 2 donor atoms, 0.89", "B–H 1.20 Å, order 0.94"], "forming": ["Ir–H 3.06 Å, order 0.00", "B–O 1.66 Å, order 0.49"], "charge_on_the_first_reactants_atoms_e": 0.38}]}], "rates": {"°C": [100, 200, 300, 400], "log10_rate_constant_cm3_per_molecule_and_s": {"ωB97M-V": [-16.6, -15.9, -15.4, -15.0], "PW6B95-D3(BJ)": [-15.7, -15.2, -14.8, -14.5], "PBE0-D3(BJ)": [-16.2, -15.6, -15.2, -14.8], "r²SCAN-D4": [-16.2, -15.5, -15.1, -14.8], "range": [0.9, 0.7, 0.6, 0.5]}, "ωB97M-V_log10_chance_per_collision": [-7.4, -6.7, -6.3, -6.0], "ωB97M-V_limited_at_300_°C_by": "a saddle", "ωB97M-V_tunnelling_factor_at_the_highest_saddle": [1.1, 1.0, 1.0, 1.0]}, "run_times": ["search over shapes, conformers and spins, with the learned potential OrbMol-v2, 2 runs (30 to 43 atoms): 172 to 371 s each on 16 vCPUs (AMD EPYC).", "ωB97X-D3(BJ) relaxations and vibrations, and single points in four functionals, in PySCF (43 atoms): 17,334 s on 32 vCPUs (AMD EPYC).", "search over shapes, conformers and spins, with the learned potential OrbMol-v2, 2 runs (4 to 17 atoms): 12 to 53 s each on 4 vCPUs (AMD EPYC, Intel Xeon).", "ωB97X-D3(BJ) relaxations and vibrations, and single points in four functionals, in PySCF (4 atoms): 14 s on 4 vCPUs (AMD EPYC).", "ωB97X-D3(BJ) relaxations and vibrations, and single points in four functionals, in PySCF (30 atoms): 4,594 s on 16 vCPUs (AMD EPYC).", "ωB97X-D3(BJ) relaxations and vibrations, and single points in four functionals, in PySCF (17 atoms): 438 s on 8 vCPUs (AMD EPYC).", "search for a reaction's path, with the learned potential OrbMol-v2 (47 atoms): 4,187 s on 16 vCPUs (AMD EPYC).", "ωB97X-D3(BJ) saddle search and vibrations, and single points in four functionals, in PySCF, 2 runs (47 atoms): 13,676 to 16,544 s each on 32 vCPUs (AMD EPYC).", "ωB97X-D3(BJ) relaxation of a complex, its vibrations, and single points in four functionals, in PySCF, 3 runs (47 atoms): 14,940 to 23,688 s each on 32 vCPUs (AMD EPYC, Intel Xeon).", "search for a reaction's path, with the learned potential OrbMol-v2 (47 atoms): 3,008 s on 32 vCPUs (AMD EPYC)."]}